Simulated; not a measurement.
{"series": "Wet etching by NH₂O⁻, with 3 further water molecules: Si(NH₂)₃ bound to N", "what_changes": "the group that leaves", "about": "These values are gathered from the members' own records, and the series may have further members that aren't given here. A pair of members is compared in the methods that have both. The methods disagree on it if two put it in opposite orders, each by more than any stated margin, and it's otherwise too close to tell if one is within that margin. Signs are counted likewise. A percentage is null where the mean size is within the margin. Agreement between methods doesn't show that they're right.", "quantities": [{"quantity": "the free-energy barrier at 25 °C, in kJ/mol, as the largest rise from the separate reactants, their complex or an intermediate", "methods_and_checks": ["Each cluster is a free molecule, whose name gives the bond that breaks after a dash, or as atoms 1 and 2 of its SMILES, and one step's rate isn't a film's etch rate. The functionals' values are def2-TZVPD single points by PySCF 2.15.1, in SMD water unless another continuum is named, on B3LYP-D4's structures, which a learned potential proposed, and with B3LYP-D4's vibrations. Any CCSD(T) is Psi4 1.11's DLPNO, with MP2's correction to the basis limit and ωB97M-V's solvation. The separate reactants are the cluster alone, and the etchant with its waters, each at 1 mol/L but for water, which is pure. Every method's barrier is along the path whose top is the lowest found by ωB97M-V, though it may start from a minimum beside that path, and every method's highest free energy is on that same path, which needn't be the lowest by the other methods. These calculations missed their check against measurements. ωB97M-V's barriers are 13 kJ/mol (17%) off on average for molecules in water, and order 49 of 53 clearly different pairs rightly, but its differences are about as far off as the measured ones are large. Against films' etch rates it's 27 kJ/mol (30%) off for Si, Ge and their compounds, and 44 (54%) too low for metals' oxides. It orders only 24 of 35 clear pairs of films rightly, and wrongly makes nitride faster than silica in dilute HF, and Ge slower than Si in H₂O₂."], "members": [{"member": "Si(NH₂)₃–NH₂", "note": "Associative.", "ωB97M-V": 59.8, "PBE0-D3(BJ)": 62.8, "r²SCAN-D4": 56.8, "LC-ωPBE-D3(BJ)": 66.6, "CCSD(T)": 64.6, "ωB97M-V in C-PCM": 64.7}, {"member": "Si(NH₂)₃–NHSiH₃", "note": "Associative.", "ωB97M-V": 68.1, "PBE0-D3(BJ)": 67.4, "r²SCAN-D4": 63.0, "LC-ωPBE-D3(BJ)": 71.2, "ωB97M-V in C-PCM": 80.8}, {"member": "Si(NH₂)₃–N(SiH₃)₂", "note": "Associative.", "ωB97M-V": 64.8, "PBE0-D3(BJ)": 67.3, "r²SCAN-D4": 60.9, "LC-ωPBE-D3(BJ)": 75.8, "ωB97M-V in C-PCM": 66.0}], "agreement": {"margin": 4.0, "all methods": {"on_each_member's_sign": {"agree": 3, "disagree": 0}, "on_each_pair's_order": {"agree": 1, "disagree": 1, "too_close_to_tell": 1}}, "PBE0-D3(BJ) against ωB97M-V": {"on_each_member's_sign": {"agree": 3, "disagree": 0}, "on_each_pair's_order": {"agree": 2, "disagree": 0, "too_close_to_tell": 1}, "mean_difference": 1.6, "mean_absolute_difference_as_percent_of_the_mean_size": 3.2, "mean_absolute_difference_in_changes_between_members_as_percent_of_their_mean_size": 44.6}, "r²SCAN-D4 against ωB97M-V": {"on_each_member's_sign": {"agree": 3, "disagree": 0}, "on_each_pair's_order": {"agree": 2, "disagree": 0, "too_close_to_tell": 1}, "mean_difference": -4.0, "mean_absolute_difference_as_percent_of_the_mean_size": 6.2, "mean_absolute_difference_in_changes_between_members_as_percent_of_their_mean_size": 25.3}, "LC-ωPBE-D3(BJ) against ωB97M-V": {"on_each_member's_sign": {"agree": 3, "disagree": 0}, "on_each_pair's_order": {"agree": 2, "disagree": 0, "too_close_to_tell": 1}, "mean_difference": 6.97, "mean_absolute_difference_as_percent_of_the_mean_size": 10.8, "mean_absolute_difference_in_changes_between_members_as_percent_of_their_mean_size": 95.2}, "ωB97M-V in C-PCM against ωB97M-V": {"on_each_member's_sign": {"agree": 3, "disagree": 0}, "on_each_pair's_order": {"agree": 1, "disagree": 0, "too_close_to_tell": 2}, "mean_difference": 6.27, "mean_absolute_difference_as_percent_of_the_mean_size": 9.8, "mean_absolute_difference_in_changes_between_members_as_percent_of_their_mean_size": 138.6}}}, {"quantity": "the path's highest free energy above the separate reactants at 25 °C, in kJ/mol", "methods_and_checks": ["Each cluster is a free molecule, whose name gives the bond that breaks after a dash, or as atoms 1 and 2 of its SMILES, and one step's rate isn't a film's etch rate. The functionals' values are def2-TZVPD single points by PySCF 2.15.1, in SMD water unless another continuum is named, on B3LYP-D4's structures, which a learned potential proposed, and with B3LYP-D4's vibrations. Any CCSD(T) is Psi4 1.11's DLPNO, with MP2's correction to the basis limit and ωB97M-V's solvation. The separate reactants are the cluster alone, and the etchant with its waters, each at 1 mol/L but for water, which is pure. Every method's barrier is along the path whose top is the lowest found by ωB97M-V, though it may start from a minimum beside that path, and every method's highest free energy is on that same path, which needn't be the lowest by the other methods. These calculations missed their check against measurements. ωB97M-V's barriers are 13 kJ/mol (17%) off on average for molecules in water, and order 49 of 53 clearly different pairs rightly, but its differences are about as far off as the measured ones are large. Against films' etch rates it's 27 kJ/mol (30%) off for Si, Ge and their compounds, and 44 (54%) too low for metals' oxides. It orders only 24 of 35 clear pairs of films rightly, and wrongly makes nitride faster than silica in dilute HF, and Ge slower than Si in H₂O₂."], "members": [{"member": "Si(NH₂)₃–NH₂", "ωB97M-V": 59.8, "PBE0-D3(BJ)": 62.8, "r²SCAN-D4": 56.8, "LC-ωPBE-D3(BJ)": 66.6, "CCSD(T)": 64.6, "ωB97M-V in C-PCM": 64.7}, {"member": "Si(NH₂)₃–NHSiH₃", "ωB97M-V": 68.1, "PBE0-D3(BJ)": 67.4, "r²SCAN-D4": 63.0, "LC-ωPBE-D3(BJ)": 71.2, "ωB97M-V in C-PCM": 80.8}, {"member": "Si(NH₂)₃–N(SiH₃)₂", "ωB97M-V": 64.8, "PBE0-D3(BJ)": 67.3, "r²SCAN-D4": 60.9, "LC-ωPBE-D3(BJ)": 75.8, "ωB97M-V in C-PCM": 66.0}], "agreement": {"margin": 4.0, "all methods": {"on_each_member's_sign": {"agree": 3, "disagree": 0}, "on_each_pair's_order": {"agree": 1, "disagree": 1, "too_close_to_tell": 1}}, "PBE0-D3(BJ) against ωB97M-V": {"on_each_member's_sign": {"agree": 3, "disagree": 0}, "on_each_pair's_order": {"agree": 2, "disagree": 0, "too_close_to_tell": 1}, "mean_difference": 1.6, "mean_absolute_difference_as_percent_of_the_mean_size": 3.2, "mean_absolute_difference_in_changes_between_members_as_percent_of_their_mean_size": 44.6}, "r²SCAN-D4 against ωB97M-V": {"on_each_member's_sign": {"agree": 3, "disagree": 0}, "on_each_pair's_order": {"agree": 2, "disagree": 0, "too_close_to_tell": 1}, "mean_difference": -4.0, "mean_absolute_difference_as_percent_of_the_mean_size": 6.2, "mean_absolute_difference_in_changes_between_members_as_percent_of_their_mean_size": 25.3}, "LC-ωPBE-D3(BJ) against ωB97M-V": {"on_each_member's_sign": {"agree": 3, "disagree": 0}, "on_each_pair's_order": {"agree": 2, "disagree": 0, "too_close_to_tell": 1}, "mean_difference": 6.97, "mean_absolute_difference_as_percent_of_the_mean_size": 10.8, "mean_absolute_difference_in_changes_between_members_as_percent_of_their_mean_size": 95.2}, "ωB97M-V in C-PCM against ωB97M-V": {"on_each_member's_sign": {"agree": 3, "disagree": 0}, "on_each_pair's_order": {"agree": 1, "disagree": 0, "too_close_to_tell": 2}, "mean_difference": 6.27, "mean_absolute_difference_as_percent_of_the_mean_size": 9.8, "mean_absolute_difference_in_changes_between_members_as_percent_of_their_mean_size": 138.6}}}]}